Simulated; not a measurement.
{"title": "Bi dissolved in tetragonal Mo₂N", "series": ["Bi in conducting nitrides, on a metal's site", "Bi in conducting nitrides, on a non-metal's site", "Guests in tetragonal Mo₂N, on the Mo site", "Guests in tetragonal Mo₂N, on the N site"], "method": "Plane-wave PAW DFT in our DFT code, in a neutral periodic cell of the ideal crystal, of fixed size, at 0 K, with no zero-point energy or spin–orbit coupling. The learned potentials PET-MAD-S 1.6 and PET-OMat-S 1.0 proposed starting structures, and give none of the values. r²SCAN relaxed them with quicker settings: a 2×2×2 k-mesh, a smearing of 0.2 eV, coarser grids, larger cores for a host's late metals, and plane waves that fade out around 390 eV. r²SCAN's energies are single points at those structures, on a 6×6×6 mesh (interpolated from a coarser one) with that cutoff at 510 eV and a search for lower electronic and magnetic states, and are extrapolated from a smearing of 0.1 eV to none. PBEsol, RPBE and optB86b-vdW gave single points on the coarse mesh, with spin only where r²SCAN has moments and with those structures stretched to each one's own lattice, and take r²SCAN's correction for the mesh.", "definitions": "A solution energy is that of putting one guest atom in the crystal, and is positive where that costs energy. The guest comes from rhombohedral Bi. A removed host atom joins its own pure element (body-centred cubic Mo; N₂ gas), so energies for different sites aren't for one equilibrium. A relaxation volume is by how much the defect would swell the crystal at a fixed shape (which the bulk modulus also assumes), from the cell's pressure. The strain energy is roughly what that swelling would take off the solution energy, and hasn't been taken off.", "known_errors": "These solution energies haven't been checked against measurements. In tests, a final mesh 1.6 times as dense moved 9 solution energies by 0.03 eV on average (0.9% of their size, and 0.06 eV at most). Cells of twice the size moved 15 solution energies by 0.05 eV on average (1.4% of their size, and 0.19 eV at most). VASP in our DFT code's place moved 9 solution energies by 0.01 eV on average (0.3% of their size, and 0.03 eV at most).", "doubts": ["Some of these results are doubtful; see the notes after them."], "host": {"name": "tetragonal Mo₂N", "structure": "β-Mo₂N type, which is rock salt with ordered vacancies on half the nitrogen sites", "space_group": "I4_1/amd (141)", "r²SCAN lattice constants, Å": [4.254, 4.254, 7.929], "r²SCAN bulk modulus, GPa": 318, "supercell": "96 sites, at least 11.63 Å from their images", "formation energy, eV per atom": {"r²SCAN": -0.32, "PBEsol": -0.41, "RPBE": -0.14, "optB86b-vdW": -0.39}, "r²SCAN mean Bader charges, e": {"Mo": 0.79, "N": -1.57}}, "sites": {"on the Mo site": {"solution energy, eV": {"against pure Mo": {"r²SCAN": 3.75, "PBEsol": 3.81, "RPBE": 3.66, "optB86b-vdW": 3.68}}, "agreement": "r²SCAN, PBEsol, RPBE and optB86b-vdW put it from 3.66 to 3.81 eV, a spread of 4% of r²SCAN's value.", "in r²SCAN": {"guest's nearest atoms' distances, Å": {"N": [2.36, 2.36, 2.64], "Mo": [2.84, 2.84, 2.85, 2.85]}, "guest's Bader charge, e": 0.44, "guest's Bader volume, Å³": 18.7, "guest's moment, μB": 0.0, "relaxation volume, Å³": 10.4, "those distances in the perfect crystal, Å": {"N": [2.09, 2.13, 2.13]}, "guest's distance from the site, Å": 0.34, "largest move of a host atom, Å": 0.28, "strain energy of the fixed cell, eV": 0.09, "atoms around the guest (x y z from it, Å)": "N 0.00 -2.31 0.49; N 0.00 2.31 0.49; N 0.00 0.00 2.64; Mo 2.35 0.00 -1.61; Mo -2.35 0.00 -1.61; Mo 0.00 2.31 -1.68; Mo 0.00 -2.30 -1.68; Mo 2.07 0.00 2.30; Mo -2.07 0.00 2.30; Mo -2.12 -2.29 0.63; Mo 2.12 -2.29 0.63; Mo -2.12 2.29 0.63; Mo 2.12 2.29 0.63; N -2.11 -2.10 -1.46; N 2.11 2.10 -1.46; N 2.11 -2.10 -1.46; N -2.11 2.10 -1.46; Mo 0.00 -2.13 2.58; Mo 0.00 2.13 2.58; Mo 0.00 0.00 -3.40"}}, "on the N site": {"solution energy, eV": {"against pure N": {"r²SCAN": 10.37, "PBEsol": 10.65, "RPBE": 9.54, "optB86b-vdW": 10.42}}, "agreement": "r²SCAN, PBEsol, RPBE and optB86b-vdW put it from 9.54 to 10.65 eV, a spread of 11% of r²SCAN's value.", "in r²SCAN": {"guest's nearest atoms' distances, Å": {"Mo": [2.48, 2.48, 2.55, 2.55, 2.57, 2.57], "N": [2.92, 2.92, 3.08, 3.08]}, "guest's Bader charge, e": -0.51, "guest's Bader volume, Å³": 19.0, "guest's moment, μB": 0.0, "relaxation volume, Å³": 27.5, "those distances in the perfect crystal, Å": {"Mo": [2.09, 2.09, 2.13, 2.13, 2.13, 2.13]}, "guest's distance from the site, Å": 0.23, "largest move of a host atom, Å": 0.6, "strain energy of the fixed cell, eV": 0.65, "atoms around the guest (x y z from it, Å)": "Mo -0.43 2.43 0.16; Mo 2.43 -0.43 -0.15; Mo -0.16 -0.22 -2.54; Mo -0.22 -0.16 2.54; Mo -2.56 -0.18 -0.05; Mo -0.17 -2.56 0.05; N 1.93 -0.17 -2.18; N -0.17 1.93 2.18; N -2.22 -0.15 -2.13; N -0.15 -2.22 2.13; Mo 1.93 1.91 -1.77; Mo 1.92 1.94 1.77"}}}, "notes_on_the_results": {"doubts": ["With the quicker settings the perfect supercell distorts by itself, and gains 0.18 eV. Its defects may distort it differently, so their energies are uncertain by about that much.", "In r²SCAN this ideal crystal would gain by forming vacancies at any chemical potentials, so a real one probably differs from it, and nothing is given for an equilibrium.", "In r²SCAN the guest and a vacancy on the Mo sites still repel by 0.64 eV when 4.18 Å apart. If that comes from the cell's size, that site's solution, binding and activation energies are off by up to as much."]}, "run_times": ["r²SCAN relaxation of the perfect supercell, in our DFT code (96 atoms): 57 s on 16 vCPUs (AMD EPYC).", "r²SCAN single points at the full cutoff, on the fine mesh with a search for lower electronic states, and on the coarse mesh, in our DFT code (96 atoms): 766 s on 16 vCPUs (AMD EPYC).", "single points in PBEsol, RPBE, optB86b-vdW, in our DFT code (96 atoms): 130 s on 8 vCPUs (AMD EPYC).", "relaxations of a reference crystal or molecule in each functional, in our DFT code, 8 runs (1 to 6 atoms): 6 to 93 s each on 8 vCPUs (AMD EPYC).", "a search for single sites' forms with the learned potential PET-OMat-S 1.0, which only proposes structures, 2 runs (96 atoms): 74 to 76 s each on 4 vCPUs (AMD EPYC).", "r²SCAN relaxations of one site, in our DFT code, 2 runs (96 atoms): 146 to 149 s each on 8 vCPUs (AMD EPYC 9755).", "r²SCAN single points at the full cutoff, on the fine mesh with a search for lower electronic states, and on the coarse mesh, in our DFT code, 2 runs (96 atoms): 37 to 46 s each on one H100.", "single points in PBEsol, RPBE, optB86b-vdW, in our DFT code, 2 runs (96 atoms): 12 to 13 s each on one H100."]}